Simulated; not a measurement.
{"formula": "SrAl2Br8", "space_group": "P2/c", "property": "orbital make-up of the electronic states", "method": {"name": "r²SCAN+rVV10, with Löwdin's projections of the states", "program": "our DFT code", "known_error": "In our tests on 61 crystals, our DFT code and VASP agreed within 0.05 eV on a centre and 1 point on a share nine times in ten, but another choice of orbitals often changes a share by 10 to 60% of itself, and typically moves a centre by 0.1 eV, or by 0.3 for an early metal's d and 0.7 for a metal's p."}, "notes": ["Our DFT code projects the states on free atoms' orbitals, made orthogonal by Löwdin's method, and our own script averages over energy, so counts and shares are approximate.", "A shell's centre is the mean energy of the middle 80% of its filled states, over all its element's atoms, and its marks are the means around their 10% and 90% points. Its count includes its share of the bonds, so a formally empty shell has one too.", "Energies are from the valence-band top, and states are counted down to −17 eV. A shell may have gaps between its marks, so its centre is a mean and needn't be a level. Weight in a distant band can pull a mark far out, and the centre too.", "The shares of the highest filled and the lowest empty state are means over any states that are degenerate with them. Those within 0.3 eV can differ, since a flatter band nearby can outweigh that state.", "The empty d shell of Sr is projected on for the shares, and not for the counts.", "The d shell of Sr is wide enough to take in part of the neighbours' states, so its weight in the filled states can be too high.", "These states are calculated without spin–orbit coupling, which would split Br 4p.", "The remaining notes are on the crystal's structure and ground state.", "The gap of a halide in r²SCAN+rVV10 is typically 25 to 35% too narrow, by our tests."], "caution": "Some of these results are doubtful; see the notes after them.", "values": {"filled_shells": {"Al 3p": {"electrons_per_atom": 1.6, "centre_eV": null, "lower_mark_eV": null, "upper_mark_eV": -1.9}, "Br 4p": {"electrons_per_atom": 5.5, "centre_eV": -1.41, "lower_mark_eV": -3.3, "upper_mark_eV": -0.3}}, "shares_within_0.3_eV_of_the_valence_band_top_percent": {"Br 4p": 98, "Sr 4d": 1, "the rest": 1}, "shares_within_0.3_eV_of_the_conduction_band_bottom_percent": {"Sr 4d": 18, "Br 4p": 14, "Al 3p": 3, "the rest": 65}, "shares_of_the_highest_filled_state_percent": {"Br 4p": 99}, "shares_of_the_lowest_empty_state_percent": {"Sr 4d": 15, "Br 4p": 12, "Al 3p": 2, "the rest": 71}}, "structure": {"cell": {"a": 7.167, "b": 7.365, "c": 13.528, "beta": 92.52}, "sites": [["Sr", "2e", 0, 0.165, 0.25], ["Al", "4g", 0.1773, 0.255, 0.9145], ["Br", "4g", 0.1293, 0.1705, 0.6171], ["Br", "4g", 0.2658, 0.4904, 0.3282], ["Br", "4g", 0.2374, 0.3284, 0.0791], ["Br", "4g", 0.3522, 0.0069, 0.8679]], "relaxed_in": "r²SCAN+rVV10", "starting_structure": "a guess, made by putting other elements into another crystal's structure, and relaxing or resizing it with learned potentials"}, "ground_state": {"method": "r²SCAN+rVV10", "program": "our DFT code", "energy_above_hull_meV_per_atom": 0, "magnetic_order": "none"}, "notes_on_the_results": {"notes": ["Part of Al 3p lies far down, among the s bands, which pull its lower mark down to −13.7 eV, and can pull its centre too, which comes out at −6.45 eV, so neither is given as a value.", "The rest of the states lies in shells that aren't named, such as most elements' outer s, or in no orbital, as between the atoms. At the conduction-band bottom it is so large that the named shells are a poor description. Most metals' empty p shells aren't projected on, so their neighbours' counts and shares take in part of that weight."]}, "run_times": {"this_property": ["Our DFT code, r²SCAN+rVV10 single point with density of states, 2 runs (22 atoms, 48 k-points, 256-point k-mesh for the density of states): 1.8 to 2.1 min each on 16 vCPUs (Intel Xeon).", "Of these, the runs added for the analysis of the shells (methods run: r²SCAN+rVV10) used 33 vCPU-minutes.", "Of these, the runs added for the analysis of the band edges (methods run: r²SCAN+rVV10) used 29 vCPU-minutes.", "A calculation may also rest on runs that weren't added for it."]}}